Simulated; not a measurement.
{"reaction": "SiCl(CH3)3 + GeH4 → SiHCl(CH3)2 + GeH3CH3", "what": "Exchange of ligands in the gas: CH3 on Si changes places with H on the Ge of GeH4.", "about": "One reaction of two uncharged molecules in the gas. The first is a precursor for atomic layer or chemical vapour deposition, a fragment of one or the product of its earlier exchanges, and the other a co-reactant, etchant, by-product or radical that it may meet. Such reactions run where doses overlap, and are only analogues of those on a surface. The reaction was listed by rule, so the same pair may react faster in another way, and its molecules may never have been made. Each is taken as a monomer, though some, such as BH3 and many of Al's, dimerise. Formulas show which atoms are joined, and no multiple bonds.", "method": {"program": "PySCF 2.15.1, in Gaussian basis sets with density fitting. Elements beyond Kr have scalar-relativistic core potentials, and lighter ones no relativity.", "search": "The learned potential OrbMol-v2 searched each molecule's shapes, conformers and spins. It sought the path from random guesses with the bonds half made, and by drawing the free molecules together, and followed each saddle down on both sides. Isomers of one complex are taken to interconvert freely.", "structures": "The lowest few forms of each molecule and the lowest path's saddles were relaxed in ωB97X-D3(BJ), in def2-TZVP with def2-SVP on C and H. So were that path's intermediates, and the reactants' complex and the deepest one where the potential binds them by over 34 kJ/mol, in one whole spin. That functional also gave the harmonic vibrations (by finite differences), the dipoles, the Mayer bond orders and the Hirshfeld charges, whose free atoms are spherical, spin-restricted Hartree–Fock ones.", "energies": "Single points on those structures in def2-TZVPD, with no counterpoise correction. ωB97M-V is the main method, and each molecule has the spin that is lowest in it. Open shells are unrestricted, and so is a singlet saddle, pair's complex or molecule with a partly filled d shell, where ωB97X-D3(BJ) finds that lower. Those states were tested for stability only in that functional, from which the others start. The d⁰ molecules of Cr, Ru and Os were tested too, unless a doubt says otherwise, but are taken as open shells only where all four functionals prefer that by 8 kJ/mol or more, since exact exchange favours it. Other singlet molecules are restricted and untested. r²SCAN has no exact exchange, and usually puts barriers too low. Spin–orbit coupling is left out, but for the levels of free O, OH and halogen atoms, which are from separate first-order PBE0 runs in our DFT code.", "CCSD(T)": "On restricted Hartree–Fock orbitals with a frozen core, in def2-TZVPP, plus MP2's change on going to def2-QZVPP. It isn't extrapolated to a complete basis. Transition metals' outer s and p shells, and the d shells of Ga to Br and In to I, are correlated in these valence bases with no counterpoise correction, which overbinds their saddles and complexes (by up to 26 kJ/mol, or 39%, in a few tests in MP2).", "thermal_terms": "Ideal gases at 1 bar, of rigid rotors with unscaled harmonic vibrations, each in one conformer. The entropy of modes under about 100 cm⁻¹ is damped by Grimme's formula. All the methods share these terms.", "rates": "Transition-state theory from the free reactants over each saddle, with Eckart's tunnelling. That is in series with their meeting, as hard spheres 5 Å across, and with the products' parting, by detailed balance with such a meeting (or for a single product, with its falling apart at kT/h). They're forward rates, in the limit of high pressure, with any complex in a steady state. An error of 10 kJ/mol changes one eightfold at 300 °C. The shared entropies' error can be tenfold too, and isn't in the spread."}, "known_errors": ["Against measurements on small molecules, ωB97M-V missed three of our five marks. Its reaction enthalpies are off by 7 kJ/mol on average (8%) in 27 cases with no transition metal, which passed, and by 20 (24%) in 14 with one, which missed. Its 16 rates of abstraction are off threefold on average, which passed. Its 12 other rates are off twentyfold, and their changes between like cases by 106%, which missed. The worst are its only two of transition metals: Ti(NMe2)4 with NH3 is ten million times too slow, for no known reason, and Fe(CO)4 with H2, which changes spin, 20,000 times too fast. Its 20 activation energies are off by 7 kJ/mol (42%), which missed. In that order CCSD(T), which lacks that Ti case, is off by 6%, 16%, elevenfold, eightfold and 21%. Four more cases have no calculated rate. Nearly all the rates are of silanes and germanes, and none is of Mo, W, Ru, Rh or Ir, nor of an exchange between centres, a silylation, an addition to an oxo or a transfer of O.", "In 47 random cases with a rate, most of them small, a separate search from other random starts gave one over ten times higher in 1 (2%), by 300,000 times, and over ten times lower in 2.", "DFT refines only the potential's lowest saddle for a stage, unless that fails. "], "molecules": {"SiCl(CH3)3": {"spin": "singlet", "reacting_bonds": ["Si–C 1.86 Å, order 1.15"], "charges_e": ["Si +0.39"], "dipole_D": 2.32, "symmetry_number": 3}, "GeH4": {"spin": "singlet", "reacting_bonds": ["Ge–H 1.53 Å, order 0.96"], "charges_e": ["Ge +0.24"], "dipole_D": 0.0, "symmetry_number": 12}, "SiHCl(CH3)2": {"spin": "singlet", "reacting_bonds": ["Si–H 1.48 Å, order 0.95"], "charges_e": ["Si +0.37"], "dipole_D": 2.2, "symmetry_number": 1}, "GeH3CH3": {"spin": "singlet", "reacting_bonds": ["Ge–C 1.95 Å, order 1.06"], "charges_e": ["Ge +0.28"], "dipole_D": 0.73, "symmetry_number": 3}}, "reaction_enthalpy_at_298_K_kJ_mol": {"ωB97M-V": 26.3, "PW6B95-D3(BJ)": 23.8, "PBE0-D3(BJ)": 25.2, "r²SCAN-D4": 26.6, "CCSD(T)": 21.9, "range": "4.7 kJ/mol, 19% of their mean size", "signs": "agree"}, "of_which_zero_point_kJ_mol": 3.7, "reaction_entropy_at_298_K_J_mol_K": 25.0, "ωB97M-V_reaction_free_energy_at_1_bar_kJ_mol": {"100 °C": 17.0, "200 °C": 14.5, "300 °C": 12.1, "400 °C": 9.7}, "paths": [{"whole_spin": "singlet", "tries": 128, "path": "The lowest found. A lower one may exist.", "stages": [{"saddle_between": "the reactants' complex and the products' complex, by descents on the potential, whose saddle is like this one", "imaginary_mode_cm-1": "419i", "enthalpy_over_the_free_reactants_at_298_K_kJ_mol": {"ωB97M-V": 314.3, "PW6B95-D3(BJ)": 301.7, "PBE0-D3(BJ)": 299.2, "r²SCAN-D4": 305.6, "CCSD(T)": 319.9, "range": "20.7 kJ/mol, 7% of their mean size", "signs": "agree"}, "of_which_zero_point_kJ_mol": 9.7, "entropy_at_298_K_J_mol_K": -152.6, "parting": ["Si–C 2.11 Å, order 0.65", "Ge–H 1.90 Å, order 0.29"], "forming": ["Si–H 1.62 Å, order 0.58", "Ge–C 2.18 Å, order 0.53"], "other_bonds_between_the_two": ["Si–Ge 2.71 Å, order 0.29"], "charge_on_the_first_reactants_atoms_e": -0.06, "structure_Å": "C 0.00 0.00 0.00; H 0.57 0.84 0.43; H -0.97 0.36 -0.37; H 0.54 -0.39 -0.88; Si -0.35 -1.36 1.24; C 0.66 -3.20 1.46; H 1.28 -3.65 2.26; H -0.35 -3.44 1.85; H 0.79 -3.75 0.52; C -1.70 -1.17 2.53; H -1.38 -0.59 3.41; H -2.06 -2.16 2.86; H -2.56 -0.67 2.05; Cl -1.62 -2.47 -0.20; Ge 2.29 -1.77 1.68; H 3.18 -2.87 1.02; H 2.52 -0.53 0.81; H 0.77 -0.79 2.27; H 2.70 -1.70 3.16"}]}], "rates": {"°C": [100, 200, 300, 400], "log10_rate_constant_cm3_per_molecule_and_s": {"ωB97M-V": [-58.4, -49.0, -42.8, -38.5], "PW6B95-D3(BJ)": [-56.6, -47.6, -41.7, -37.5], "PBE0-D3(BJ)": [-56.3, -47.3, -41.4, -37.3], "r²SCAN-D4": [-57.2, -48.0, -42.0, -37.8], "CCSD(T)": [-59.2, -49.6, -43.3, -38.9], "range": [2.9, 2.3, 1.9, 1.6]}, "ωB97M-V_log10_chance_per_collision": [-48.9, -39.5, -33.4, -29.1], "ωB97M-V_limited_at_300_°C_by": "a saddle", "ωB97M-V_tunnelling_factor_at_the_highest_saddle": [1.1, 1.1, 1.0, 1.0]}, "run_times": ["search over shapes, conformers and spins, with the learned potential OrbMol-v2, 4 runs (5 to 14 atoms): 10 to 29 s each on 4 vCPUs (AMD EPYC, Intel Xeon).", "ωB97X-D3(BJ) relaxations and vibrations, and single points in four functionals, in PySCF (14 atoms): 279 s on 8 vCPUs (Intel Xeon).", "ωB97X-D3(BJ) relaxations and vibrations, and single points in four functionals, in PySCF, 3 runs (5 to 11 atoms): 24 to 248 s each on 4 vCPUs (AMD EPYC, Intel Xeon).", "search for a reaction's path, with the learned potential OrbMol-v2, 2 runs (19 atoms): 511 to 568 s each on 16 vCPUs (AMD EPYC).", "ωB97X-D3(BJ) saddle search and vibrations, and single points in four functionals, in PySCF (19 atoms): 1,615 s on 8 vCPUs (AMD EPYC).", "CCSD(T) in a triple-zeta basis, and MP2 in that and a quadruple-zeta one, in PySCF (19 atoms): 2,623 s on 32 vCPUs (AMD EPYC).", "CCSD(T) in a triple-zeta basis, and MP2 in that and a quadruple-zeta one, in PySCF (14 atoms): 504 s on 16 vCPUs (AMD EPYC).", "CCSD(T) in a triple-zeta basis, and MP2 in that and a quadruple-zeta one, in PySCF, 2 runs (5 to 8 atoms): 44 to 70 s each on 4 vCPUs (AMD EPYC, Intel Xeon).", "CCSD(T) in a triple-zeta basis, and MP2 in that and a quadruple-zeta one, in PySCF (11 atoms): 328 s on 8 vCPUs (AMD EPYC)."]}